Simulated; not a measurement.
{"reaction": "AlF3 + Al(N(CH3)2)3 → Al(N(CH3)2)F2 + Al(N(CH3)2)2F", "what": "Exchange of ligands in the gas: F on Al changes places with N(CH3)2 on the Al of Al(N(CH3)2)3.", "about": "One reaction of two uncharged molecules in the gas. The first is a precursor for atomic layer or chemical vapour deposition, a fragment of one or the product of its earlier exchanges, and the other a co-reactant, etchant, by-product or radical that it may meet. Such reactions run where doses overlap, and are only analogues of those on a surface. The reaction was listed by rule, so the same pair may react faster in another way, and its molecules may never have been made. Each is taken as a monomer, though some, such as BH3 and many of Al's, dimerise. Formulas show which atoms are joined, and no multiple bonds.", "method": {"program": "PySCF 2.15.1, in Gaussian basis sets with density fitting. Elements beyond Kr have scalar-relativistic core potentials, and lighter ones no relativity.", "search": "The learned potential OrbMol-v2 searched each molecule's shapes, conformers and spins. It sought the path from random guesses with the bonds half made, and by drawing the free molecules together, and followed each saddle down on both sides. Isomers of one complex are taken to interconvert freely.", "structures": "The lowest few forms of each molecule and the lowest path's saddles were relaxed in ωB97X-D3(BJ), in def2-TZVP with def2-SVP on C and H. So were that path's intermediates, and the reactants' complex and the deepest one where the potential binds them by over 34 kJ/mol, in one whole spin. That functional also gave the harmonic vibrations (by finite differences), the dipoles, the Mayer bond orders and the Hirshfeld charges, whose free atoms are spherical, spin-restricted Hartree–Fock ones.", "energies": "Single points on those structures in def2-TZVPD, with no counterpoise correction. ωB97M-V is the main method, and each molecule has the spin that is lowest in it. Open shells are unrestricted, and so is a singlet saddle, pair's complex or molecule with a partly filled d shell, where ωB97X-D3(BJ) finds that lower. Those states were tested for stability only in that functional, from which the others start. The d⁰ molecules of Cr, Ru and Os were tested too, unless a doubt says otherwise, but are taken as open shells only where all four functionals prefer that by 8 kJ/mol or more, since exact exchange favours it. Other singlet molecules are restricted and untested. r²SCAN has no exact exchange, and usually puts barriers too low. Spin–orbit coupling is left out, but for the levels of free O, OH and halogen atoms, which are from separate first-order PBE0 runs in our DFT code.", "thermal_terms": "Ideal gases at 1 bar, of rigid rotors with unscaled harmonic vibrations, each in one conformer. The entropy of modes under about 100 cm⁻¹ is damped by Grimme's formula. All the methods share these terms.", "rates": "Transition-state theory from the free reactants over each saddle, with Eckart's tunnelling. That is in series with their meeting, as hard spheres 5 Å across, and with the products' parting, by detailed balance with such a meeting (or for a single product, with its falling apart at kT/h). They're forward rates, in the limit of high pressure, with any complex in a steady state. An error of 10 kJ/mol changes one eightfold at 300 °C. The shared entropies' error can be tenfold too, and isn't in the spread."}, "known_errors": ["Against measurements on small molecules, ωB97M-V missed three of our five marks. Its reaction enthalpies are off by 7 kJ/mol on average (8%) in 27 cases with no transition metal, which passed, and by 20 (24%) in 14 with one, which missed. Its 16 rates of abstraction are off threefold on average, which passed. Its 12 other rates are off twentyfold, and their changes between like cases by 106%, which missed. The worst are its only two of transition metals: Ti(NMe2)4 with NH3 is ten million times too slow, for no known reason, and Fe(CO)4 with H2, which changes spin, 20,000 times too fast. Its 20 activation energies are off by 7 kJ/mol (42%), which missed. In that order CCSD(T), which lacks that Ti case, is off by 6%, 16%, elevenfold, eightfold and 21%. Four more cases have no calculated rate. Nearly all the rates are of silanes and germanes, and none is of Mo, W, Ru, Rh or Ir, nor of an exchange between centres, a silylation, an addition to an oxo or a transfer of O.", "In 47 random cases with a rate, most of them small, a separate search from other random starts gave one over ten times higher in 1 (2%), by 300,000 times, and over ten times lower in 2.", "DFT refines only the potential's lowest saddle for a stage, unless that fails. "], "molecules": {"AlF3": {"spin": "singlet", "reacting_bonds": ["Al–F 1.64 Å, order 1.15"], "charges_e": ["Al +0.86"], "dipole_D": 0.0, "symmetry_number": 6}, "Al(N(CH3)2)3": {"spin": "singlet", "reacting_bonds": ["Al–N 1.78 Å, order 1.11"], "charges_e": ["Al +0.58"], "dipole_D": 0.0, "symmetry_number": 6}, "Al(N(CH3)2)F2": {"spin": "singlet", "reacting_bonds": ["Al–N 1.75 Å, order 1.23"], "charges_e": ["Al +0.73"], "dipole_D": 2.44, "symmetry_number": 2}, "Al(N(CH3)2)2F": {"spin": "singlet", "reacting_bonds": ["Al–F 1.66 Å, order 1.05"], "charges_e": ["Al +0.64"], "dipole_D": 2.02, "symmetry_number": 2}}, "reaction_enthalpy_at_298_K_kJ_mol": {"ωB97M-V": -25.2, "PW6B95-D3(BJ)": -25.5, "PBE0-D3(BJ)": -25.9, "r²SCAN-D4": -25.8, "range": "0.7 kJ/mol, 3% of their mean size", "signs": "agree"}, "of_which_zero_point_kJ_mol": 1.1, "reaction_entropy_at_298_K_J_mol_K": 28.0, "ωB97M-V_reaction_free_energy_at_1_bar_kJ_mol": {"100 °C": -35.6, "200 °C": -38.3, "300 °C": -41.1, "400 °C": -43.8}, "paths": [{"whole_spin": "singlet", "tries": 88, "path": "The lowest found. A lower one may exist.", "stages": [{"no_barrier": "On the potential the free reactants can fall together into an intermediate with both the old and the new bonds with no barrier. ωB97X-D3(BJ) single points at 24 places on that approach, from +3 to -271 kJ/mol over those molecules in their lowest spins, show none over 4 kJ/mol, though one between two of them wouldn't show, and that functional and basis tend to bind more than ωB97M-V does."}, {"no_barrier": "On the potential the free products can fall together into an intermediate with both the old and the new bonds with no barrier. ωB97X-D3(BJ) single points at 18 places on that approach, from +4 to -243 kJ/mol over those molecules in their lowest spins, show none over 4 kJ/mol, though one between two of them wouldn't show, and that functional and basis tend to bind more than ωB97M-V does."}], "lowest_complexes_found": [{"what": "the products' complex", "enthalpy_over_the_free_reactants_at_298_K_kJ_mol": {"ωB97M-V": -298.6, "PW6B95-D3(BJ)": -296.6, "PBE0-D3(BJ)": -298.5, "r²SCAN-D4": -299.8, "range": "3.2 kJ/mol, 1% of their mean size", "signs": "agree"}, "entropy_at_298_K_J_mol_K": -186.0, "parting": ["Al–F 3.93 Å, order 0.00", "Al–N 1.96 Å, order 0.66"], "forming": ["Al–N 1.91 Å, order 0.71", "Al–F 1.67 Å, order 1.10"], "other_bonds_between_the_two": ["Al–N 1.91 Å, order 0.71"], "charge_on_the_first_reactants_atoms_e": -0.37}, {"what": "an intermediate with both the old and the new bonds", "enthalpy_over_the_free_reactants_at_298_K_kJ_mol": {"ωB97M-V": -239.3, "PW6B95-D3(BJ)": -238.2, "PBE0-D3(BJ)": -238.2, "r²SCAN-D4": -241.2, "range": "3.0 kJ/mol, 1% of their mean size", "signs": "agree"}, "entropy_at_298_K_J_mol_K": -169.1, "parting": ["Al–F 1.79 Å, order 0.67", "Al–N 1.98 Å, order 0.65"], "forming": ["Al–N 1.89 Å, order 0.75", "Al–F 1.86 Å, order 0.51"], "charge_on_the_first_reactants_atoms_e": -0.16}]}], "rates": {"no_saddle": "The methods enter only by the reaction's free energy, so their agreement says nothing of the rate's error.", "°C": [100, 200, 300, 400], "log10_rate_constant_cm3_per_molecule_and_s": {"hard spheres": [-9.5, -9.5, -9.4, -9.4]}, "ωB97M-V_log10_chance_per_collision": [0.0, 0.0, 0.0, 0.0], "ωB97M-V_limited_at_300_°C_by": "the reactants' meeting, so this is only a ceiling, and the need to line up can make the real rate far lower"}, "doubts": ["Some of these results are doubtful; see the notes after them."], "notes_on_the_results": {"doubts": ["At 100 °C and 1 bar a complex's free energy in ωB97M-V is 194 kJ/mol under both the free reactants' and the products'. So once collisions have cooled it the pair can be held there, and the products may come far more slowly than this rate, which counts only free reactants."]}, "run_times": ["search over shapes, conformers and spins, with the learned potential OrbMol-v2, 3 runs (4 to 20 atoms): 13 to 49 s each on 4 vCPUs (AMD EPYC, Intel Xeon).", "ωB97X-D3(BJ) relaxations and vibrations, and single points in four functionals, in PySCF (4 atoms): 55 s on 4 vCPUs (AMD EPYC).", "search over shapes, conformers and spins, with the learned potential OrbMol-v2 (28 atoms): 123 s on 16 vCPUs (AMD EPYC).", "ωB97X-D3(BJ) relaxations and vibrations, and single points in four functionals, in PySCF (28 atoms): 1,302 s on 16 vCPUs (AMD EPYC).", "ωB97X-D3(BJ) relaxations and vibrations, and single points in four functionals, in PySCF, 2 runs (12 to 20 atoms): 308 to 693 s each on 8 vCPUs (AMD EPYC, Intel Xeon).", "search for a reaction's path, with the learned potential OrbMol-v2 (32 atoms): 1,505 s on 16 vCPUs (AMD EPYC).", "ωB97X-D3(BJ) single points along a path, in PySCF, 2 runs (32 atoms): 635 to 705 s each on 32 vCPUs (AMD EPYC).", "ωB97X-D3(BJ) relaxation of a complex, its vibrations, and single points in four functionals, in PySCF, 2 runs (32 atoms): 3,093 to 3,381 s each on 32 vCPUs (Intel Xeon)."]}